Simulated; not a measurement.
{"material": "R-3m Sb(0001) on P2₁ HfZrO₄(001) [ferroelectric hafnia (100)]", "family": "metals on semiconductors and insulators", "design": {"substrate": "HfZrO4 P2_1", "film": "Sb", "fit": 1}, "method": "One abrupt interface between two stoichiometric slabs in vacuum, at 0 K, with the film strained to the substrate. Indices are on the axes of each space group's standard setting. Each crystal was relaxed beforehand in r²SCAN+rVV10 in VASP. The learned potential PET-MAD ranked its faces and endings, and with D3 chose the arrangement, and but for magnetic metals and some other magnets set the film's thinning and inner displacements and each slab's far face, which DFT holds as they are. r²SCAN+rVV10 in our DFT code (PAW, 480 eV, dipole correction) relaxed up to 6 Å on each side of the interface, and the same atoms of each slab alone, for up to three pairs of endings. The values are those of the pair with the highest work of separation less the cost of its two cuts, which is the potential's less what the bare slabs gain in DFT. Band edges are those of the unstrained bulk crystals in HSE06, plus any spin–orbit shift from r²SCAN in VASP, lined up by the atoms' potentials in each slab's middle, and followed to the interface along any field there.", "check_against_measurements": {"summary": "The barriers were compared with published measurements on 249 pairs, whatever face was measured and with a pair's two barriers related by its measured gap, and were 0.45 eV off for electrons and 0.53 for holes (root mean square), with the largest misses on wide gaps. Their differences between two substrates under one metal beat predicting none, though for electrons only narrowly without the gaps of over 5 eV, but those between two metals on one substrate didn't: they were 0.44 eV off against 0.38, though 70% of those measured at 0.2 eV or more had the right sign. The works were compared with those of 62 pairs, mostly from liquid drops on ceramics or glass and then raised by 28% (the median by which the solid metals' calculated surface energies exceed their liquids' measured surface tensions), and were 0.76 J/m² too high on average, most of all on nitrides, SiC and diamond, and their differences were worse than predicting none (1.04 against 0.54 J/m²). The dipole is unchecked. Where two metals' barriers were calculated to differ by 0.65 eV or more, the measured difference was typically a third of that, so a ranking of metals is the calculation's, and may not hold in real contacts. The 25 electron barriers that were calculated at 0.6 eV or less, with 1.5 eV or more for holes, were 0.5 eV too low on average. About a fifth of the library was added after this comparison: most of its magnets, ordered alloys and semimetals, every crystal of over 24 atoms, and those with Pr, Nd or a noble gas. Eleven electron barriers with those metals, seven of them Cr's, were then 0.77 eV off, or 0.43 without Cr on BN, which was 2.2 eV too low. Three more were stopped unfinished.", "properties": {"electron barrier": {"bar": "missed, with an error in a change of substrate of 0.63 eV, against a bar of 0.40 and 1.31 for predicting no change", "least_change_taken_as_resolved": "0.65 eV"}, "hole barrier": {"bar": "missed, with an error in a change of substrate of 0.80 eV, against a bar of 0.40 and 1.71 for predicting no change", "least_change_taken_as_resolved": "0.8 eV"}}, "failed": {"a barrier's change between two metals on one substrate": "an error of 0.44 eV, against a bar of 0.40 and 0.38 for predicting no change", "work of separation": "an error in a change of 1.04 J/m², against a bar of 0.45 and 0.54 for predicting no change"}}, "known_limit": "Against measurements of liquid metals on crystals with a gap, this method's works of separation did worse than predicting no change. They are those of ideal, clean faces, and can be many times the measured ones, above all on diamond, SiC and nitrides.", "warnings": ["Under this face, HfZrO₄'s ordered cell has planes with unlike shares of Hf and Zr, where a random alloy's are alike. So its bare levels and the values belong to this ordering and ending, and needn't be the alloy's.", "HfZrO₄ is a small ordered cell, which stands for a crystal whose mixed atoms are usually disordered. Its gap and band edges may differ from a random one's by a few tenths of an eV.", "Nothing tests how far the two crystals would react in time, or whether this interface could be grown. Other faces, endings or oxygen contents can give very different values."], "caution": "Some of these results are doubtful; see the notes after them.", "substrate": {"formula": "HfZrO4", "space_group": "P2_1", "lattice_lengths_A": [5.039, 5.06, 5.247], "face": "(001)", "cells_in_the_ending": 1, "outer_planes_before_relaxing": "O, O at 0.5 Å, Zr at 1.1 Å, Zr at 1.4 Å (the cut goes through a plane of O₂, and leaves it partly filled, with O)", "on_the_relaxed_bare_face": "each element's outermost atom lies at a depth of 0.0 Å for O, 1.0 Å for Zr and 3.5 Å for Hf", "hse06_gap_eV": 5.72, "r2scan_rvv10_gap_without_spin_orbit_coupling_eV": 4.6, "spin_orbit_coupling_included": true, "bare_ionisation_energy_eV": 8.58, "bare_electron_affinity_eV": 2.86}, "film": {"formula": "Sb", "space_group": "R-3m", "lattice_lengths_A": [4.33, 4.33, 11.337], "face": "(0001)", "cells_in_the_ending": 1, "outer_planes_before_relaxing": "Sb, Sb at 1.5 Å", "note": "The lattice lengths are the unstrained crystal's, and the bare levels the strained film's.", "bare_work_function_eV": 4.09}, "fit": "5 cells of Sb(0001) on 3 of HfZrO₄(001), with [10-10] along [110], in 76.5 Å² and 184 atoms; the film is strained by −1.0% and −4.8% in the plane and +4.0% along its normal", "values": {"electron_barrier_eV": 1.71, "hole_barrier_eV": 4.01, "work_of_separation_J_per_m2": 0.39, "shortest_distance_across_A": 3.08, "interface_dipole_eV": -0.48}, "standard_errors": {"work_of_separation_J_per_m2": 0.01, "electron_barrier_eV": 0.14, "hole_barrier_eV": 0.14, "interface_dipole_eV": 0.06, "shortest_distance_across_A": 0.02}, "definitions": {"electron_barrier_eV": "The substrate's conduction edge less the Fermi level.", "hole_barrier_eV": "The Fermi level less the substrate's valence edge.", "work_of_separation_J_per_m2": "The energy to part the interface into two relaxed slabs, with the film still strained.", "shortest_distance_across_A": "The shortest distance between an atom of the substrate and one of the film.", "interface_dipole_eV": "How far joining raises the film's levels against the substrate's, from where a common vacuum level puts them.", "standard_errors": "Rough allowances for tied endings, a field in a slab, charge in r²SCAN's bands or a semimetal's gap on the k-mesh. They aren't statistical, and leave out the method's own error."}, "search": ["the learned potential PET-MAD, with D3's dispersion, relaxed 32 placings of 2 pairs of endings, and has a work of separation of 0.50 J/m² for this one", "HfZrO₄ ends, before relaxing and in one cell of its face, in O, O at 0.5 Å, Zr at 1.1 Å, Zr at 1.4 Å (the cut goes through a plane of O₂, and leaves it partly filled, with O)", "Sb ends, before relaxing and in one cell of its face, in Sb, Sb at 1.5 Å", "HfZrO₄'s indices are on its ordered cell's axes, and its (001) is the (100) face of its parent ferroelectric hafnia"], "other_endings": ["in the same DFT with HfZrO₄ ending in O, O at 0.5 Å, Hf at 1.0 Å, Hf at 1.4 Å (the cut goes through a plane of O₂, and leaves it partly filled, with O), which ranks 0.02 J/m² behind: electron barrier 1.44 eV, hole barrier 4.28 eV, dipole −0.36 eV and work of separation 0.38 J/m², with a bare ionisation energy of 8.74 eV for HfZrO₄ and Sb–O nearest across (its joined cell's furthest atom, of O, moved 0.57 Å)", "another pair of endings ties with the first, in this ranking or in the potential's alone, so its values could have come first"], "bonding": "shortest distance across 3.08 Å (Sb–O, the film's atom first); contacts within 1.17 times their covalent radii and 0.7 Å of both atoms' shortest: Sb–Zr 6.5 per nm² at 3.31–3.63 Å", "structure": {"cell_A": [[5.039, 5.06, 0.0], [-10.079, 5.06, 0.0], [0.0, 0.0, 50.4]], "symbols": "O O Hf Hf O O O O Zr Zr O O O O Hf Hf O O O O Zr Zr O O O O Hf Hf O O O O Zr Zr O O O O Hf Hf O O O O Zr Zr O O O O Hf Hf O O O O Zr Zr O O O O Hf Hf O O O O Zr Zr O O O O Hf Hf O O O O Zr Zr O O O O Hf Hf O O O O Zr Zr O O O O Hf Hf O O O O Zr Zr O O O O Hf Hf O O O O Zr Zr O O O O Hf Hf O O O O Zr Zr O O O O Hf Hf O O O O Zr Zr O O Sb Sb Sb Sb Sb Sb Sb Sb Sb Sb Sb Sb Sb Sb Sb Sb Sb Sb Sb Sb Sb Sb Sb Sb Sb Sb Sb Sb Sb Sb Sb Sb Sb Sb Sb Sb Sb Sb Sb Sb", "substrate_atoms": 144, "positions_from_the_learned_potential_A": [[0.01, 6.28, 7.04], [-7.59, 3.9, 7.23], [-3.83, 7.56, 7.96], [-6.27, 5.09, 8.15], [-2.33, 6.63, 8.83], [-4.94, 8.83, 9.07], [-4.94, 6.31, 9.62], [-7.3, 4.21, 9.96], [-1.21, 7.57, 10.58], [-8.89, 5.07, 10.87], [-2.87, 6.83, 11.46], [-5.22, 3.79, 11.89], [-0.2, 6.32, 12.19], [-7.91, 4.34, 12.67], [-3.88, 7.58, 13.19], [-6.21, 5.05, 13.53], [-2.18, 6.87, 14.05], [-4.84, 8.84, 14.58], [-4.85, 6.31, 14.75], [-7.18, 4.36, 15.29], [-1.18, 7.57, 15.82], [-8.9, 5.04, 16.15], [-2.9, 6.89, 16.68], [-5.24, 3.78, 17.22], [-0.21, 6.31, 17.39], [-7.91, 4.34, 17.92], [-3.88, 7.58, 18.44], [-6.21, 5.05, 18.78], [-2.18, 6.87, 19.3], [-4.84, 8.84, 19.82], [-4.85, 6.31, 19.99], [-7.18, 4.36, 20.54], [-1.18, 7.57, 21.07], [-8.9, 5.04, 21.4], [-2.9, 6.89, 21.93], [-5.22, 3.79, 22.43], [-0.18, 6.32, 22.75], [-7.87, 4.28, 23.16], [-3.85, 7.6, 23.7], [-6.23, 5.04, 24.03], [-2.29, 6.73, 24.64], [-4.93, 8.81, 24.98], [-4.95, 6.27, 25.49], [-7.33, 4.15, 25.79], [-1.27, 7.59, 26.44], [-8.87, 5.06, 26.62], [-2.6, 6.42, 27.39], [-5.04, 3.71, 27.6], [-5.03, 6.28, 7.04], [2.49, 3.9, 7.23], [1.21, 2.5, 7.96], [3.81, 5.09, 8.15], [-7.37, 6.63, 8.83], [0.1, 3.77, 9.07], [0.1, 1.25, 9.62], [2.78, 4.21, 9.96], [-6.25, 7.57, 10.58], [1.19, 5.07, 10.87], [-7.91, 6.83, 11.46], [-5.22, 8.85, 11.89], [-5.24, 6.32, 12.19], [2.17, 4.34, 12.67], [1.16, 2.52, 13.19], [3.87, 5.05, 13.53], [-7.22, 6.87, 14.05], [0.2, 3.78, 14.58], [0.19, 1.25, 14.75], [2.89, 4.36, 15.29], [-6.22, 7.57, 15.82], [1.18, 5.04, 16.15], [-7.94, 6.89, 16.68], [-5.24, 8.84, 17.22], [-5.25, 6.31, 17.39], [2.17, 4.34, 17.92], [1.16, 2.52, 18.44], [3.87, 5.05, 18.78], [-7.22, 6.87, 19.3], [0.2, 3.78, 19.82], [0.19, 1.25, 19.99], [2.9, 4.36, 20.54], [-6.22, 7.57, 21.07], [1.18, 5.04, 21.4], [-7.94, 6.89, 21.93], [-5.22, 8.85, 22.43], [-5.23, 6.31, 22.74], [2.21, 4.27, 23.15], [1.18, 2.54, 23.7], [3.85, 5.03, 24.03], [-7.34, 6.72, 24.65], [0.13, 3.76, 24.99], [0.08, 1.21, 25.47], [2.75, 4.14, 25.8], [-6.25, 7.62, 26.43], [1.18, 4.97, 26.67], [-7.59, 6.48, 27.4], [-4.98, 8.79, 27.58], [0.01, 1.22, 7.04], [-2.55, 3.9, 7.23], [-3.83, 2.5, 7.96], [-1.23, 5.09, 8.15], [-2.33, 1.57, 8.83], [-4.94, 3.77, 9.07], [0.1, 6.31, 9.62], [-2.26, 4.21, 9.96], [-1.21, 2.51, 10.58], [-3.85, 5.07, 10.87], [-2.87, 1.77, 11.46], [-0.18, 3.79, 11.89], [-0.2, 1.26, 12.19], [-2.87, 4.34, 12.67], [-3.88, 2.52, 13.19], [-1.17, 5.05, 13.53], [-2.18, 1.8, 14.05], [-4.84, 3.78, 14.58], [0.19, 6.31, 14.75], [-2.15, 4.36, 15.29], [-1.18, 2.51, 15.82], [-3.86, 5.04, 16.15], [-2.9, 1.83, 16.68], [-0.2, 3.78, 17.22], [-0.21, 1.25, 17.39], [-2.87, 4.34, 17.92], [-3.88, 2.52, 18.44], [-1.17, 5.05, 18.78], [-2.18, 1.8, 19.3], [-4.84, 3.78, 19.82], [0.19, 6.31, 19.99], [-2.14, 4.36, 20.54], [-1.18, 2.51, 21.07], [-3.86, 5.04, 21.4], [-2.9, 1.83, 21.93], [-0.18, 3.79, 22.44], [-0.19, 1.25, 22.74], [-2.83, 4.29, 23.15], [-3.84, 2.56, 23.7], [-1.18, 5.04, 24.04], [-2.31, 1.64, 24.63], [-4.94, 3.74, 24.99], [0.06, 6.25, 25.57], [-2.3, 4.12, 25.75], [-1.27, 2.52, 26.41], [-3.85, 4.98, 26.62], [-2.59, 1.39, 27.4], [-0.03, 3.64, 27.58], [0.52, 7.11, 43.36], [1.21, 4.77, 41.8], [-1.11, 5.49, 39.39], [-0.41, 3.16, 37.83], [1.25, 4.83, 35.48], [-1.08, 5.53, 33.93], [-4.36, 2.26, 31.46], [1.36, 4.96, 29.95], [3.54, 4.07, 43.36], [-5.84, 6.8, 41.8], [1.92, 2.46, 39.39], [-7.47, 5.18, 37.83], [-5.8, 6.85, 35.48], [1.94, 2.49, 33.92], [3.73, 4.24, 31.44], [-5.67, 6.91, 29.93], [-0.49, 3.06, 43.36], [0.2, 0.73, 41.8], [-2.11, 1.44, 39.39], [3.62, 4.17, 37.83], [0.25, 0.78, 35.48], [-2.09, 1.48, 33.92], [-0.35, 3.24, 31.44], [0.35, 0.91, 29.89], [-3.51, 6.1, 43.36], [-2.82, 3.76, 41.8], [-5.14, 4.48, 39.39], [0.6, 7.21, 37.83], [-2.78, 3.82, 35.48], [-5.11, 4.52, 33.93], [-3.36, 6.25, 31.52], [-2.68, 3.96, 29.89], [-7.55, 5.09, 43.36], [-1.81, 7.81, 41.8], [-4.13, 8.53, 39.39], [-3.43, 6.19, 37.83], [-1.77, 7.86, 35.48], [-4.1, 8.56, 33.93], [-7.41, 5.28, 31.5], [-1.71, 7.99, 29.96]], "relaxed_positions_A": [[0.01, 6.28, 7.04], [-7.59, 3.9, 7.23], [-3.83, 7.56, 7.96], [-6.27, 5.09, 8.15], [-2.33, 6.63, 8.83], [-4.94, 8.83, 9.07], [-4.94, 6.31, 9.62], [-7.3, 4.21, 9.96], [-1.21, 7.57, 10.58], [-8.89, 5.07, 10.87], [-2.87, 6.83, 11.46], [-5.22, 3.79, 11.89], [-0.2, 6.32, 12.19], [-7.91, 4.34, 12.67], [-3.88, 7.58, 13.19], [-6.21, 5.05, 13.53], [-2.18, 6.87, 14.05], [-4.84, 8.84, 14.58], [-4.85, 6.31, 14.75], [-7.18, 4.36, 15.29], [-1.18, 7.57, 15.82], [-8.9, 5.04, 16.15], [-2.9, 6.89, 16.68], [-5.24, 3.78, 17.22], [-0.21, 6.31, 17.39], [-7.91, 4.34, 17.92], [-3.88, 7.58, 18.44], [-6.21, 5.05, 18.78], [-2.18, 6.87, 19.3], [-4.84, 8.84, 19.82], [-4.85, 6.31, 19.99], [-7.18, 4.36, 20.54], [-1.18, 7.57, 21.07], [-8.9, 5.04, 21.4], [-2.9, 6.89, 21.93], [-5.23, 3.79, 22.42], [-0.18, 6.31, 22.74], [-7.88, 4.29, 23.15], [-3.86, 7.6, 23.71], [-6.24, 5.05, 24.04], [-2.27, 6.75, 24.62], [-4.92, 8.83, 24.97], [-4.94, 6.28, 25.48], [-7.32, 4.17, 25.78], [-1.24, 7.62, 26.44], [-8.86, 5.08, 26.63], [-2.57, 6.44, 27.36], [-5.03, 3.73, 27.58], [-5.03, 6.28, 7.04], [2.49, 3.9, 7.23], [1.21, 2.5, 7.96], [3.81, 5.09, 8.15], [-7.37, 6.63, 8.83], [0.1, 3.77, 9.07], [0.1, 1.25, 9.62], [2.78, 4.21, 9.96], [-6.25, 7.57, 10.58], [1.19, 5.07, 10.87], [-7.91, 6.83, 11.46], [-5.22, 8.85, 11.89], [-5.24, 6.32, 12.19], [2.17, 4.34, 12.67], [1.16, 2.52, 13.19], [3.87, 5.05, 13.53], [-7.22, 6.87, 14.05], [0.2, 3.78, 14.58], [0.19, 1.25, 14.75], [2.89, 4.36, 15.29], [-6.22, 7.57, 15.82], [1.18, 5.04, 16.15], [-7.94, 6.89, 16.68], [-5.24, 8.84, 17.22], [-5.25, 6.31, 17.39], [2.17, 4.34, 17.92], [1.16, 2.52, 18.44], [3.87, 5.05, 18.78], [-7.22, 6.87, 19.3], [0.2, 3.78, 19.82], [0.19, 1.25, 19.99], [2.9, 4.36, 20.54], [-6.22, 7.57, 21.07], [1.18, 5.04, 21.4], [-7.94, 6.89, 21.93], [-5.23, 8.85, 22.42], [-5.23, 6.31, 22.73], [2.2, 4.28, 23.15], [1.18, 2.53, 23.71], [3.84, 5.04, 24.03], [-7.32, 6.74, 24.63], [0.13, 3.78, 24.97], [0.09, 1.23, 25.46], [2.76, 4.16, 25.79], [-6.23, 7.64, 26.44], [1.2, 5.0, 26.67], [-7.59, 6.52, 27.37], [-4.97, 8.81, 27.56], [0.01, 1.22, 7.04], [-2.55, 3.9, 7.23], [-3.83, 2.5, 7.96], [-1.23, 5.09, 8.15], [-2.33, 1.57, 8.83], [-4.94, 3.77, 9.07], [0.1, 6.31, 9.62], [-2.26, 4.21, 9.96], [-1.21, 2.51, 10.58], [-3.85, 5.07, 10.87], [-2.87, 1.77, 11.46], [-0.18, 3.79, 11.89], [-0.2, 1.26, 12.19], [-2.87, 4.34, 12.67], [-3.88, 2.52, 13.19], [-1.17, 5.05, 13.53], [-2.18, 1.8, 14.05], [-4.84, 3.78, 14.58], [0.19, 6.31, 14.75], [-2.15, 4.36, 15.29], [-1.18, 2.51, 15.82], [-3.86, 5.04, 16.15], [-2.9, 1.83, 16.68], [-0.2, 3.78, 17.22], [-0.21, 1.25, 17.39], [-2.87, 4.34, 17.92], [-3.88, 2.52, 18.44], [-1.17, 5.05, 18.78], [-2.18, 1.8, 19.3], [-4.84, 3.78, 19.82], [0.19, 6.31, 19.99], [-2.14, 4.36, 20.54], [-1.18, 2.51, 21.07], [-3.86, 5.04, 21.4], [-2.9, 1.83, 21.93], [-0.19, 3.79, 22.42], [-0.19, 1.25, 22.72], [-2.84, 4.29, 23.14], [-3.85, 2.55, 23.71], [-1.19, 5.05, 24.04], [-2.29, 1.66, 24.6], [-4.93, 3.76, 24.97], [0.08, 6.27, 25.54], [-2.3, 4.14, 25.73], [-1.25, 2.54, 26.42], [-3.83, 5.0, 26.63], [-2.59, 1.43, 27.37], [-0.03, 3.67, 27.55], [0.53, 7.12, 43.36], [1.23, 4.78, 41.79], [-1.09, 5.5, 39.38], [-0.39, 3.17, 37.82], [1.27, 4.84, 35.47], [-1.06, 5.54, 33.92], [-4.36, 2.29, 31.48], [1.36, 4.98, 29.98], [3.56, 4.08, 43.36], [-5.83, 6.81, 41.79], [1.93, 2.47, 39.38], [-7.45, 5.19, 37.82], [-5.79, 6.86, 35.47], [1.96, 2.5, 33.92], [3.75, 4.24, 31.42], [-5.63, 6.89, 29.94], [-0.48, 3.07, 43.36], [0.22, 0.74, 41.79], [-2.1, 1.45, 39.38], [3.64, 4.18, 37.82], [0.26, 0.79, 35.47], [-2.07, 1.48, 33.91], [-0.35, 3.26, 31.47], [0.34, 0.95, 29.88], [-3.5, 6.11, 43.36], [-2.8, 3.77, 41.79], [-5.12, 4.49, 39.38], [0.61, 7.22, 37.82], [-2.76, 3.83, 35.47], [-5.1, 4.53, 33.92], [-3.35, 6.26, 31.57], [-2.66, 3.98, 29.92], [-7.53, 5.09, 43.36], [-1.8, 7.82, 41.79], [-4.11, 8.54, 39.38], [-3.42, 6.2, 37.82], [-1.75, 7.87, 35.47], [-4.09, 8.57, 33.92], [-7.43, 5.31, 31.51], [-1.73, 8.01, 30.0]], "largest_force_eV_per_A": 0.07}, "notes_on_the_results": {"warnings": ["HfZrO₄'s bare levels, and so the dipole, are those of its partly filled plane, and may be far from a real surface's. So may the line-up, where the crystals hardly bond.", "Sb has few states at its Fermi level, which its faces, strain or doping can therefore move, and it's calculated without spin–orbit coupling."]}, "run_times": ["structure search with the learned potential PET-MAD and D3 (184 atoms): 424 s on 16 vCPUs (AMD EPYC).", "r²SCAN+rVV10 potentials and edges of a bulk crystal in our DFT code (12 atoms): 9 s on 16 vCPUs (AMD EPYC).", "HSE06 band edges of a bulk crystal in our DFT code (12 atoms): 15 s on 16 vCPUs (Intel Xeon).", "r²SCAN+rVV10 relaxation of a slab in our DFT code, 5 runs (40 to 184 atoms): 36 to 2,022 s each on 16 vCPUs (AMD EPYC, Intel Xeon).", "r²SCAN+rVV10 single point of a slab in our DFT code, 4 runs (144 to 184 atoms): 183 to 760 s each on 60 vCPUs (AMD EPYC, Intel Xeon).", "r²SCAN+rVV10 single point of a slab in our DFT code (40 atoms): 60 s on 16 vCPUs (AMD EPYC)."]}